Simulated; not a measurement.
{"property": "local vibrational modes of a defect", "host": "4H-SiC", "formula": "SiC", "defect": "B on a site of Si paired with Cl on a site of C", "symbol": "B_Si–Cl_C", "charge": "+2", "space_group_of_the_host": "P6_3mc", "series": ["Local modes of B on a site of Si paired with another defect, in 4H-SiC", "Local modes of B_Si–Cl_C in 4H-SiC, by charge", "Local modes of B_Si–Cl_C(+2) across hosts"], "method": "Every value is calculated by DFT, and not measured, in the plane-wave PAW program VASP 6.6.1, and is in the meta-GGA r²SCAN unless it's under another method's name. The cell has 96 sites, on the lattice of r²SCAN in our DFT code, with one mean-value k-point, a cutoff of 500 eV and the PAW files B_GW, C_GW_new, Cl_GW and Si. Its charge has a uniform background, and its forces no correction for that. Each run began with a rough one in PBEsol, from neutral atoms, whose mismatch in charge can set off a BRMIX warning there. The form and spin that it starts from were the lowest at this charge in HSE06, in a search of many sites, shapes and spins in our DFT code, on an earlier build, in which this charge is stable for some Fermi levels. That leaves out states whose carrier spreads into the host's bands. Such a search misses a lower form in about 4% of cases. r²SCAN relaxed that start, and moved the light atom (B#1) by ±0.02 Å along three axes. The other force constants began as the perfect supercell's in r²SCAN, with guessed springs for new bonds. Those that a local mode needs were then calculated, by further moves along it, until at least 95% of it lay along calculated moves. That analysis is by our own code. To compare methods, the screened hybrid HSE06 and the GGAs PBEsol and RPBE were each set to relax the defect in that cell, and to move one light atom there along its stiffest axis. All keep that one lattice. Each method's own would change its values. There is no dispersion term, spin–orbit coupling, temperature or zero-point expansion of the lattice.", "lab_check": "For modes of heavier atoms, r²SCAN passed a check against 45 measured lines in semiconductors, with none in an oxide. It found no mode for one. Its harmonic values of the rest were 2.0% off on average and 9% at worst, and its changes between defects in one host were 8% off, with the right sign in 269 of the 270 that were over 3%. HSE06 was about 2% off, and PBEsol and RPBE 3 to 4% too low. Over both H and heavier atoms, 45 isotope shifts were 4.6% off. Most of the measured lines were read in abstracts, reviews and tables, and no mode in a gap of the host's bands was among them.", "known_error": "In 95 defects in oxides, nitrides and other crystals with wide gaps, a cell of about twice this size changed local modes by 0.5% on average and 2.6% at most, but for one that relaxed otherwise. A 2×2×2 k-mesh changed those of about 120 defects by 0.2% on average and 3% at most. Harder PAW files at 950 eV changed 115 defects' modes by 0.5% on average and 7% at most. Moving every atom changed three defects' by at most 0.2%. A mode near a band's edge can count as local in one cell and not in another, and one can be missed if it's weakly localised, above all in a gap, or if it lies mostly on a displaced neighbour. Under 1,000 cm⁻¹ HSE06's values, which come from its forces, are now and then rough. ", "definitions": "A local mode here lies outside the perfect crystal's phonon bands (over 1% above their top, or in a gap and 2.5% clear of them), and has at least 30% of its kinetic energy on the light atoms and their neighbours. The defect's other atoms may have modes of their own, which are given apart, and only where they were calculated and lie over 2% above the bands. The point group is that of the atoms within about 3 Å of the defect, to 0.05 Å. Modes that it makes degenerate are given as one, at their mean, since the cell's shape and its k-points can split them, and can lower the point group too. Wavenumbers are harmonic unless they're called anharmonic, and are for each element's commonest isotope. Whether a mode shows in infrared absorption or Raman scattering isn't calculated. A light atom's force constants and own wavenumbers are with every other atom held, along its three principal axes, and aren't lines of a spectrum. Its quartiles are those of the wavenumbers among which its kinetic energy along that axis is shared once all atoms move. Inside the host's bands these are rough, since they rest mostly on the perfect crystal's force constants, and are no sharp lines. A small v is a vacancy.", "structure_in_r²SCAN": {"shape": "One B lies 0.49 Å from a 4-fold site of Si, with 3 C at 1.64 to 1.65 Å. One Cl lies on a 4-fold site of C, with 3 Si at 2.24 to 2.25 Å and 1 B at 2.36 Å. Those two atoms are 2.36 Å apart.", "point_group": "Cs", "atoms_Å": {"B#1": "0.000 0.000 0.000", "C#2": "-0.359 -1.427 -0.729", "C#3": "1.056 1.025 -0.727", "C#4": "-0.353 0.204 1.601", "Cl#5": "-1.922 1.110 -0.797"}, "largest_force_left_eV/Å": 0.005}, "electrons_in_r²SCAN": {"net_spin_μB": 0, "least_gap_within_one_spin_at_the_k_point_eV": 2.6, "energies_of_other_net_spins_above_it_unrelaxed_eV": {"2 μB": 2.56}}, "top_of_the_host's_phonon_bands_in_r²SCAN": "956 cm⁻¹, from the force constants of a perfect cell of 160 sites. Those lack the long-range field of the longest longitudinal optical waves, which may lie higher, or in a gap. Without that field a gap among the optical bands can also close, and a mode in it then isn't listed.", "local_modes": "In r²SCAN none was found about B#1, whose motion is shared among the host's own modes, or only weakly localised.", "light_atoms_in_r²SCAN": [{"atom": "B#1", "neighbours_Å": {"C#2": 1.642, "C#3": 1.642, "C#4": 1.652}, "principal_axes": [{"axis": "0.49 0.87 0.04", "force_constant_eV/Å²": 22.4, "own_wavenumber_cm⁻¹": 744, "quartiles_cm⁻¹": [550, 760, 940]}, {"axis": "0.31 -0.13 -0.94", "force_constant_eV/Å²": 21.6, "own_wavenumber_cm⁻¹": 731, "quartiles_cm⁻¹": [560, 740, 890]}, {"axis": "0.82 -0.47 0.33", "force_constant_eV/Å²": 13.8, "own_wavenumber_cm⁻¹": 584, "quartiles_cm⁻¹": [510, 560, 620]}]}], "own_wavenumber_of_B#1_along_its_stiffest_axis": {"by_method_cm⁻¹": {"r²SCAN": 744, "HSE06": 761, "PBEsol": 753, "RPBE": 753}, "methods'_range_as_%_of_their_mean": 2.3}, "bonds_by_method_Å": {"mean from B#1 to C#2, C#3 and C#4": {"r²SCAN": 1.645, "HSE06": 1.643, "PBEsol": 1.639, "RPBE": 1.641}}, "host_crystal": {"primitive_cell_Å": ["3.0779 0.0000 0.0000", "-1.5390 2.6655 0.0000", "0.0000 0.0000 10.0772"], "supercell_matrices": {"96 sites": [[4, 2, 0], [-2, 2, 0], [1, 2, 1]]}}, "run_times": ["r²SCAN relaxation, force constants and local modes, in VASP, in the small cell (96 atoms): 3,074 s on 16 vCPUs (Intel Xeon).", "HSE06 relaxation and displacements, in VASP, in the small cell (96 atoms): 492 s on 32 vCPUs (AMD EPYC).", "PBEsol relaxation and displacements, in VASP, in the small cell (96 atoms): 238 s on 16 vCPUs (Intel Xeon).", "RPBE relaxation and displacements, in VASP, in the small cell (96 atoms): 176 s on 16 vCPUs (AMD EPYC).", "r²SCAN single point at another spin, in VASP, in the small cell (96 atoms): 108 s on 16 vCPUs (AMD EPYC)."]}